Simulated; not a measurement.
{"material": "P6₂22 NbSi₂(0001) on P-42₁m BaTe₃(101)", "family": "metals on semiconductors and insulators", "design": {"substrate": "BaTe3", "film": "NbSi2", "fit": 1}, "method": "One abrupt interface between two stoichiometric slabs in vacuum, at 0 K, with the film strained to the substrate. Indices are on the axes of each space group's standard setting. Each crystal was relaxed beforehand in r²SCAN+rVV10 in VASP. The learned potential PET-MAD ranked its faces and endings, and with D3 chose the arrangement, and but for magnetic metals and some other magnets set the film's thinning and inner displacements and each slab's far face, which DFT holds as they are. r²SCAN+rVV10 in our DFT code (PAW, 480 eV, dipole correction) relaxed up to 6 Å on each side of the interface, and the same atoms of each slab alone, for up to three pairs of endings. The values are those of the pair with the highest work of separation less the cost of its two cuts, which is the potential's less what the bare slabs gain in DFT. Band edges are those of the unstrained bulk crystals in HSE06, plus any spin–orbit shift from r²SCAN in VASP, lined up by the atoms' potentials in each slab's middle, and followed to the interface along any field there.", "check_against_measurements": {"summary": "The barriers were compared with published measurements on 249 pairs, whatever face was measured and with a pair's two barriers related by its measured gap, and were 0.45 eV off for electrons and 0.53 for holes (root mean square), with the largest misses on wide gaps. Their differences between two substrates under one metal beat predicting none, though for electrons only narrowly without the gaps of over 5 eV, but those between two metals on one substrate didn't: they were 0.44 eV off against 0.38, though 70% of those measured at 0.2 eV or more had the right sign. The works were compared with those of 62 pairs, mostly from liquid drops on ceramics or glass and then raised by 28% (the median by which the solid metals' calculated surface energies exceed their liquids' measured surface tensions), and were 0.76 J/m² too high on average, most of all on nitrides, SiC and diamond, and their differences were worse than predicting none (1.04 against 0.54 J/m²). The dipole is unchecked. Where two metals' barriers were calculated to differ by 0.65 eV or more, the measured difference was typically a third of that, so a ranking of metals is the calculation's, and may not hold in real contacts. The 25 electron barriers that were calculated at 0.6 eV or less, with 1.5 eV or more for holes, were 0.5 eV too low on average. About a fifth of the library was added after this comparison: most of its magnets, ordered alloys and semimetals, every crystal of over 24 atoms, and those with Pr, Nd or a noble gas. Eleven electron barriers with those metals, seven of them Cr's, were then 0.77 eV off, or 0.43 without Cr on BN, which was 2.2 eV too low. Three more were stopped unfinished.", "properties": {"electron barrier": {"bar": "missed, with an error in a change of substrate of 0.63 eV, against a bar of 0.40 and 1.31 for predicting no change", "least_change_taken_as_resolved": "0.65 eV"}, "hole barrier": {"bar": "missed, with an error in a change of substrate of 0.80 eV, against a bar of 0.40 and 1.71 for predicting no change", "least_change_taken_as_resolved": "0.8 eV"}}, "failed": {"a barrier's change between two metals on one substrate": "an error of 0.44 eV, against a bar of 0.40 and 0.38 for predicting no change", "work of separation": "an error in a change of 1.04 J/m², against a bar of 0.45 and 0.54 for predicting no change"}}, "known_limit": "Against measurements of liquid metals on crystals with a gap, this method's works of separation did worse than predicting no change. They are those of ideal, clean faces, and can be many times the measured ones, above all on diamond, SiC and nitrides.", "warnings": ["Nothing tests how far the two crystals would react in time, or whether this interface could be grown. Other faces, endings or oxygen contents can give very different values."], "caution": "Some of these results are doubtful; see the notes after them.", "substrate": {"formula": "BaTe3", "space_group": "P-42_1m", "lattice_lengths_A": [7.971, 7.971, 4.426], "face": "(101)", "cells_in_the_ending": 1, "outer_planes_before_relaxing": "Te, Ba at 0.8 Å, Te at 1.2 Å, Te at 1.6 Å", "on_the_relaxed_bare_face": "each element's outermost atom lies at a depth of 0.0 Å for Te and 1.1 Å for Ba", "hse06_gap_eV": 1.38, "r2scan_rvv10_gap_without_spin_orbit_coupling_eV": 1.07, "spin_orbit_coupling_included": true, "bare_ionisation_energy_eV": 5.09, "bare_electron_affinity_eV": 3.71}, "film": {"formula": "NbSi2", "space_group": "P6_222", "lattice_lengths_A": [4.785, 4.785, 6.576], "face": "(0001)", "cells_in_the_ending": 1, "outer_planes_before_relaxing": "NbSi₂, NbSi₂ at 2.2 Å", "on_the_relaxed_bare_face": "each element's outermost atom lies at a depth of 0.0 Å for Si and 0.0 Å for Nb", "note": "The lattice lengths are the unstrained crystal's, and the bare levels the strained film's.", "bare_work_function_eV": 3.88}, "fit": "4 cells of NbSi₂(0001) on 1 of BaTe₃(101), with [1-100] along [010], in 72.7 Å² and 120 atoms; the film is strained by −3.8% and −4.7% in the plane and +2.0% along its normal", "values": {"electron_barrier_eV": 0.7, "hole_barrier_eV": 0.69, "work_of_separation_J_per_m2": 1.51, "shortest_distance_across_A": 2.65, "interface_dipole_eV": -0.52}, "standard_errors": {}, "definitions": {"electron_barrier_eV": "The substrate's conduction edge less the Fermi level.", "hole_barrier_eV": "The Fermi level less the substrate's valence edge.", "work_of_separation_J_per_m2": "The energy to part the interface into two relaxed slabs, with the film still strained.", "shortest_distance_across_A": "The shortest distance between an atom of the substrate and one of the film.", "interface_dipole_eV": "How far joining raises the film's levels against the substrate's, from where a common vacuum level puts them."}, "search": ["the learned potential PET-MAD, with D3's dispersion, relaxed 32 placings, and has a work of separation of 1.78 J/m² for this one", "BaTe₃ ends, before relaxing and in one cell of its face, in Te, Ba at 0.8 Å, Te at 1.2 Å, Te at 1.6 Å", "NbSi₂ ends, before relaxing and in one cell of its face, in NbSi₂, NbSi₂ at 2.2 Å", "NbSi₂ is chiral, and the search may have laid it in either hand"], "other_endings": [], "bonding": "shortest distance across 2.65 Å (Si–Te, the film's atom first); contacts within 1.17 times their covalent radii and 0.7 Å of both atoms' shortest: Si–Te 2.8 per nm² at 2.65 Å, Nb–Te 8.3 per nm² at 2.69–3.05 Å, Si–Ba 1.4 per nm² at 3.33 Å", "structure": {"cell_A": [[7.971, 0.0, 0.0], [0.0, 9.117, 0.0], [0.0, 0.0, 50.4]], "symbols": "Te Ba Te Te Te Te Ba Te Te Ba Te Te Te Te Ba Te Te Ba Te Te Te Te Ba Te Te Ba Te Te Te Te Ba Te Te Ba Te Te Te Te Ba Te Te Ba Te Te Te Te Ba Te Nb Si Si Nb Si Si Nb Si Si Nb Si Si Nb Si Si Nb Si Si Nb Si Si Nb Si Si Nb Si Si Nb Si Si Nb Si Si Nb Si Si Nb Si Si Nb Si Si Nb Si Si Nb Si Si Nb Si Si Nb Si Si Nb Si Si Nb Si Si Nb Si Si Nb Si Si Nb Si Si Nb Si Si", "substrate_atoms": 48, "positions_from_the_learned_potential_A": [[5.62, 1.04, 7.09], [4.07, 7.28, 8.27], [0.13, 6.87, 8.57], [2.45, 4.04, 8.63], [6.36, 4.74, 9.06], [4.15, 1.9, 9.29], [7.95, 1.72, 9.82], [1.68, 7.64, 10.77], [5.69, 8.21, 11.15], [3.98, 5.02, 11.84], [0.01, 4.83, 12.3], [2.38, 1.94, 12.62], [6.37, 2.65, 12.97], [3.99, 8.86, 13.29], [0.0, 8.6, 13.76], [1.6, 5.44, 14.53], [5.59, 6.11, 14.94], [3.99, 2.96, 15.7], [0.0, 2.7, 16.17], [2.38, 8.91, 16.49], [6.37, 0.5, 16.84], [3.99, 6.71, 17.16], [0.0, 6.45, 17.63], [1.6, 3.3, 18.4], [5.59, 3.97, 18.8], [3.99, 0.81, 19.57], [0.0, 0.55, 20.04], [2.38, 6.76, 20.36], [6.37, 7.46, 20.71], [3.99, 4.56, 21.03], [0.0, 4.3, 21.5], [1.6, 1.15, 22.27], [5.59, 1.82, 22.67], [3.99, 7.78, 23.44], [0.0, 7.52, 23.91], [2.38, 4.62, 24.23], [6.42, 5.31, 24.58], [4.02, 2.34, 24.96], [7.87, 2.02, 25.25], [1.61, 8.2, 26.11], [5.36, 8.96, 26.48], [4.04, 5.71, 27.05], [6.35, 5.9, 29.55], [2.22, 3.59, 29.38], [6.2, 2.88, 29.48], [2.86, 0.87, 29.39], [7.6, 8.9, 28.97], [2.39, 6.78, 30.03], [0.4, 1.04, 43.26], [7.05, 7.85, 43.31], [5.71, 1.06, 43.3], [6.38, 9.01, 41.04], [7.74, 2.22, 41.07], [5.01, 6.69, 41.07], [6.38, 6.74, 38.85], [7.74, 8.97, 38.85], [5.01, 9.06, 38.84], [0.4, 1.04, 36.61], [7.1, 7.88, 36.64], [5.66, 1.04, 36.63], [6.38, 9.02, 34.43], [7.72, 2.22, 34.38], [5.05, 6.69, 34.43], [6.38, 6.7, 32.17], [7.7, 9.02, 32.2], [5.07, 9.01, 32.11], [0.4, 5.6, 43.26], [7.05, 3.29, 43.31], [5.71, 5.62, 43.3], [6.38, 4.46, 41.04], [7.74, 6.78, 41.07], [5.01, 2.13, 41.07], [6.38, 2.18, 38.85], [7.74, 4.42, 38.85], [5.01, 4.5, 38.84], [0.4, 5.6, 36.62], [7.1, 3.31, 36.64], [5.65, 5.6, 36.64], [6.38, 4.46, 34.44], [7.71, 6.79, 34.44], [5.03, 2.13, 34.38], [6.38, 2.2, 32.1], [7.75, 4.44, 32.23], [5.0, 4.44, 32.23], [4.39, 7.87, 43.26], [3.06, 5.57, 43.31], [1.73, 7.9, 43.3], [2.39, 6.74, 41.04], [3.76, 9.06, 41.07], [1.03, 4.41, 41.07], [2.39, 4.46, 38.85], [3.76, 6.7, 38.85], [1.03, 6.78, 38.84], [4.38, 7.88, 36.62], [3.11, 5.6, 36.63], [1.68, 7.88, 36.63], [2.39, 6.74, 34.4], [3.74, 9.07, 34.33], [1.06, 4.41, 34.37], [2.39, 4.47, 32.06], [3.84, 6.76, 32.25], [0.94, 6.74, 32.28], [4.39, 3.32, 43.26], [3.06, 1.01, 43.31], [1.73, 3.34, 43.3], [2.39, 2.18, 41.04], [3.76, 4.5, 41.07], [1.03, 8.97, 41.07], [2.39, 9.02, 38.85], [3.76, 2.14, 38.85], [1.03, 2.22, 38.84], [4.38, 3.32, 36.61], [3.12, 1.03, 36.64], [1.67, 3.32, 36.65], [2.39, 2.18, 34.46], [3.72, 4.5, 34.36], [1.06, 8.98, 34.36], [2.39, 9.04, 32.05], [3.74, 2.19, 32.25], [1.05, 2.19, 32.24]], "relaxed_positions_A": [[5.62, 1.04, 7.09], [4.07, 7.28, 8.27], [0.13, 6.87, 8.57], [2.45, 4.04, 8.63], [6.36, 4.74, 9.06], [4.15, 1.9, 9.29], [7.95, 1.72, 9.82], [1.68, 7.64, 10.77], [5.69, 8.21, 11.15], [3.98, 5.02, 11.84], [0.01, 4.83, 12.3], [2.38, 1.94, 12.62], [6.37, 2.65, 12.97], [3.99, 8.86, 13.29], [0.0, 8.6, 13.76], [1.6, 5.44, 14.53], [5.59, 6.11, 14.94], [3.99, 2.96, 15.7], [0.0, 2.7, 16.17], [2.38, 8.91, 16.49], [6.37, 0.5, 16.84], [3.99, 6.71, 17.16], [0.0, 6.45, 17.63], [1.6, 3.3, 18.4], [5.59, 3.97, 18.8], [3.99, 0.81, 19.57], [0.0, 0.55, 20.04], [2.38, 6.76, 20.36], [6.37, 7.46, 20.71], [3.99, 4.56, 21.03], [0.0, 4.3, 21.5], [1.6, 1.15, 22.27], [5.59, 1.82, 22.67], [3.99, 7.78, 23.44], [0.0, 7.52, 23.91], [2.38, 4.62, 24.23], [6.43, 5.32, 24.58], [4.02, 2.35, 24.95], [7.85, 2.03, 25.24], [1.61, 8.19, 26.1], [5.35, 8.95, 26.48], [4.04, 5.73, 27.03], [6.3, 5.96, 29.58], [2.29, 3.61, 29.44], [6.25, 2.74, 29.49], [2.85, 0.84, 29.43], [7.6, 8.85, 28.9], [2.4, 6.76, 30.11], [0.42, 1.04, 43.37], [7.06, 7.86, 43.41], [5.73, 1.07, 43.4], [6.39, 9.02, 41.14], [7.76, 2.22, 41.17], [5.03, 6.7, 41.17], [6.39, 6.74, 38.95], [7.76, 8.98, 38.95], [5.03, 9.06, 38.94], [0.43, 1.04, 36.71], [7.11, 7.9, 36.73], [5.69, 1.04, 36.71], [6.4, 9.01, 34.5], [7.72, 2.22, 34.45], [5.08, 6.71, 34.5], [6.39, 6.69, 32.19], [7.67, 9.01, 32.23], [5.15, 9.0, 32.16], [0.42, 5.6, 43.37], [7.06, 3.3, 43.41], [5.73, 5.63, 43.4], [6.39, 4.46, 41.14], [7.76, 6.78, 41.17], [5.03, 2.14, 41.17], [6.39, 2.18, 38.95], [7.76, 4.42, 38.95], [5.03, 4.51, 38.94], [0.41, 5.6, 36.72], [7.11, 3.32, 36.72], [5.68, 5.59, 36.72], [6.39, 4.46, 34.51], [7.71, 6.77, 34.51], [5.07, 2.14, 34.45], [6.39, 2.2, 32.11], [7.73, 4.44, 32.26], [5.04, 4.43, 32.27], [4.41, 7.88, 43.37], [3.08, 5.58, 43.41], [1.75, 7.9, 43.4], [2.41, 6.74, 41.14], [3.77, 9.06, 41.17], [1.05, 4.42, 41.17], [2.41, 4.46, 38.95], [3.77, 6.7, 38.95], [1.05, 6.78, 38.94], [4.4, 7.88, 36.72], [3.11, 5.61, 36.71], [1.7, 7.87, 36.71], [2.41, 6.75, 34.46], [3.75, 9.06, 34.42], [1.08, 4.42, 34.44], [2.4, 4.45, 32.09], [3.83, 6.78, 32.34], [0.98, 6.74, 32.35], [4.41, 3.32, 43.37], [3.08, 1.02, 43.41], [1.75, 3.35, 43.4], [2.41, 2.18, 41.14], [3.77, 4.5, 41.17], [1.05, 8.98, 41.17], [2.41, 9.02, 38.95], [3.77, 2.14, 38.95], [1.05, 2.23, 38.94], [4.4, 3.32, 36.7], [3.13, 1.04, 36.72], [1.69, 3.32, 36.73], [2.41, 2.18, 34.55], [3.73, 4.49, 34.44], [1.08, 9.0, 34.43], [2.43, 9.07, 32.05], [3.73, 2.19, 32.33], [1.09, 2.17, 32.33]], "largest_force_eV_per_A": 0.067}, "notes_on_the_results": {"warnings": ["The joined cell has rearranged, moving an atom of Te in BaTe₃ by 2.5 Å, and another search could end elsewhere.", "The crystals have begun to react or mix, and the values include that. These atoms have lost at least half of their shortest bonds to their own crystal, and are bonded to the other: 1 Te of BaTe₃ (from Te to Nb)."]}, "run_times": ["structure search with the learned potential PET-MAD and D3 (120 atoms): 195 s on 16 vCPUs (AMD EPYC).", "r²SCAN+rVV10 potentials and edges of a bulk crystal in our DFT code (8 atoms): 6 s on 16 vCPUs (AMD EPYC).", "HSE06 band edges of a bulk crystal in our DFT code (8 atoms): 32 s on 16 vCPUs (Intel Xeon).", "r²SCAN+rVV10 relaxation of a slab in our DFT code, 3 runs (48 to 120 atoms): 64 to 281 s each on 16 vCPUs (AMD EPYC, Intel Xeon).", "r²SCAN+rVV10 single point of a slab in our DFT code, 3 runs (48 to 120 atoms): 44 to 439 s each on 16 vCPUs (AMD EPYC)."]}